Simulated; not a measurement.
{"title": "A molecule parts over two of the surface's atoms (the etchant: HCl; the proton's relay: none; the surface: bare β-Si₃N₄(10-10); the earlier steps: 2 × HCl on one N; the atoms to which its halves are drawn: Si and NH₂)", "sort": "a molecule parts over two of the surface's atoms", "series": [{"series": "A molecule parts over two of the surface's atoms (the etchant: HCl; the proton's relay: none; the earlier steps: 2 × HCl on one anion; the atoms to which its halves are drawn: a cation and NH₂)", "what_changes": "the surface and its site", "here": "bare β-Si₃N₄(10-10); Si and NH₂"}, {"series": "A molecule parts over two of the surface's atoms (the etchant: HX; the proton's relay: none; the surface: bare β-Si₃N₄(10-10); the earlier steps: 2 × HX on one N; the atoms to which its halves are drawn: Si and NH₂)", "what_changes": "the halogen X", "here": "Cl"}], "method": "The structures were to be converged with r²SCAN+rVV10 on a slab, in VASP 6.6.1, after any search for them with a learned potential.", "no_result": "The step wasn't searched, since the relaxed surface has no open Si and NH₂ side by side at the reacting atom. That is a limit of the search, or an earlier step's proton has moved on. It doesn't show that the step can't happen.", "run_times": ["search for the lowest product with the learned potential PET-MAD and D3(BJ), 2 runs (98 to 100 atoms): 509 to 626 s each on 16 vCPUs (AMD EPYC).", "r²SCAN+rVV10 relaxation in VASP, with the learned potential PET-MAD choosing the steps, 4 runs (96 to 100 atoms): 232 to 1,338 s each on 32 vCPUs (AMD EPYC, Intel Xeon).", "r²SCAN+rVV10 single point in VASP, after a rough start in RPBE, 4 runs (96 to 100 atoms): 158 to 266 s each on 32 vCPUs (AMD EPYC, Intel Xeon).", "r²SCAN+rVV10 relaxation of a molecule in VASP, with the learned potential PET-MAD choosing the steps (2 atoms): 57 s on 8 vCPUs (AMD EPYC).", "r²SCAN+rVV10 single point of a molecule in VASP, after a rough start in RPBE (2 atoms): 91 s on 8 vCPUs (AMD EPYC).", "relaxations with the learned potential PET-MAD and D3(BJ) (100 atoms): 280 s on 8 vCPUs (AMD EPYC)."]}